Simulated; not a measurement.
{"material": "Fm-3m MnS(100) on I4/mmm Ca₄P₂O(001)", "family": "junctions of semiconductors and insulators", "design": {"substrate": "Ca4P2O", "film": "MnS", "fit": 1}, "method": "One abrupt interface between two stoichiometric slabs in vacuum, at 0 K, with the film strained to the substrate. Indices are on the axes of each space group's standard setting. Each crystal was relaxed beforehand in r²SCAN+rVV10 in VASP. The learned potential PET-MAD ranked its faces and endings, and with D3 chose the arrangement, and but for magnetic metals and some other magnets set the film's thinning and inner displacements and each slab's far face, which DFT holds as they are. r²SCAN+rVV10 in our DFT code (PAW, 480 eV, dipole correction) relaxed up to 6 Å on each side of the interface, and the same atoms of each slab alone, for up to three pairs of endings. The values are those of the pair with the highest work of separation less the cost of its two cuts, which is the potential's less what the bare slabs gain in DFT. Band edges are those of the unstrained bulk crystals in HSE06, plus any spin–orbit shift from r²SCAN in VASP, lined up by the atoms' potentials in each slab's middle, and followed to the interface along any field there.", "check_against_measurements": {"summary": "The valence offsets were compared with published measurements on 103 pairs, whatever face was measured, and the conduction offsets on 40, many of them derived from measured gaps. They were 0.91 and 0.93 eV off (root mean square). Half of the valence offsets were within 0.38 eV, but 19 missed by over 1 eV, and the worst by 3.9 eV. Sorted afterwards, those with a face that is said to be made neutral by a partly filled plane, or with a warning of a field, did no better than predicting no change, and those with a gap of over 6 eV were about 1.2 eV off. The work and the dipole are unchecked. About a fifth of the library was added after this comparison: most of its magnets, ordered alloys and semimetals, every crystal of over 24 atoms, and those with Pr, Nd or a noble gas.", "properties": {"valence offset": {"bar": "missed, with a mean error in a change of 0.92 eV, against a bar of 0.35 and 1.76 for predicting no change", "least_change_taken_as_resolved": "0.95 eV"}, "conduction offset": {"bar": "missed, with a mean error in a change of 0.70 eV, against a bar of 0.35 and 1.42 for predicting no change", "least_change_taken_as_resolved": "0.95 eV"}}}, "known_limit": "Our DFT code often warns that a k-mesh, which is shifted off Γ, lacks the crystal's symmetry. For 107 bulk crystals with that warning, the HSE06 gaps were within 0.1 eV of VASP's. Its effect on the slabs is untested.", "warnings": ["HSE06 can miss a magnet's gap by over 1 eV. It makes those of iron(III)'s and chromium(III)'s oxides too wide, and those of manganese(II)'s compounds too narrow.", "Nothing tests how far the two crystals would react in time, or whether this interface could be grown. Other faces, endings or oxygen contents can give very different values."], "substrate": {"formula": "Ca4P2O", "space_group": "I4/mmm", "lattice_lengths_A": [4.483, 4.483, 15.008], "face": "(001)", "cells_in_the_ending": 1, "outer_planes_before_relaxing": "Ca, P at 0.6 Å, Ca₂O at 2.6 Å", "on_the_relaxed_bare_face": "each element's outermost atom lies at a depth of 0.0 Å for Ca, 0.4 Å for P and 2.4 Å for O", "hse06_gap_eV": 2.04, "r2scan_rvv10_gap_without_spin_orbit_coupling_eV": 1.58, "spin_orbit_coupling_included": false, "bare_ionisation_energy_eV": 3.97, "bare_electron_affinity_eV": 1.94}, "film": {"formula": "MnS", "space_group": "Fm-3m", "lattice_lengths_A": [5.145, 5.145, 5.145], "face": "(100)", "cells_in_the_ending": 1, "outer_planes_before_relaxing": "Mn₂S₂, Mn₂S₂ at 2.6 Å", "on_the_relaxed_bare_face": "each element's outermost atom lies at a depth of 0.0 Å for S and 0.2 Å for Mn", "space_group_note": "The group is that without the spins. The cell was relaxed in a magnetic order of lower symmetry.", "note": "The lattice lengths are the unstrained crystal's, and the bare levels the strained film's.", "hse06_gap_eV": 2.82, "r2scan_rvv10_gap_without_spin_orbit_coupling_eV": 1.64, "spin_orbit_coupling_included": false, "bare_ionisation_energy_eV": 5.36, "bare_electron_affinity_eV": 2.54}, "fit": "4 cells of MnS(100) on 5 of Ca₄P₂O(001), with [010] along [2-10], in 100.5 Å² and 217 atoms; the film is strained by −2.4% and −2.8% in the plane and +1.7% along its normal", "values": {"valence_offset_eV": -0.43, "conduction_offset_eV": 0.35, "work_of_separation_J_per_m2": 0.77, "shortest_distance_across_A": 2.45, "interface_dipole_eV": 0.96, "alignment": "straddling (type I), with the lower conduction edge in Ca₄P₂O and the higher valence edge in Ca₄P₂O"}, "standard_errors": {}, "definitions": {"valence_offset_eV": "The film's valence edge less the substrate's.", "conduction_offset_eV": "The film's conduction edge less the substrate's.", "work_of_separation_J_per_m2": "The energy to part the interface into two relaxed slabs, with the film still strained.", "shortest_distance_across_A": "The shortest distance between an atom of the substrate and one of the film.", "interface_dipole_eV": "How far joining raises the film's levels against the substrate's, from where a common vacuum level puts them."}, "search": ["the learned potential PET-MAD, with D3's dispersion, relaxed 32 placings, and has a work of separation of 0.72 J/m² for this one", "Ca₄P₂O ends, before relaxing and in one cell of its face, in Ca, P at 0.6 Å, Ca₂O at 2.6 Å", "MnS ends, before relaxing and in one cell of its face, in Mn₂S₂, Mn₂S₂ at 2.6 Å", "the potential has no spin, and was given Mg in place of Mn"], "other_endings": [], "bonding": "shortest distance across 2.45 Å (Mn–P, the film's atom first); contacts within 1.17 times their covalent radii and 0.7 Å of both atoms' shortest: Mn–P 2.0 per nm² at 2.45 Å, S–Ca 6.0 per nm² at 2.82–3.17 Å, Mn–Ca 4.0 per nm² at 3.35–3.52 Å", "magnetism": ["bulk MnS is antiferromagnetic, with 4.3 µB on Mn, which came lowest from 3 collinear starts in VASP's r²SCAN before it was relaxed, by 76 meV for each magnetic atom; longer and non-collinear orders weren't tried, and the real crystal's may differ", "in our DFT code's spheres, which differ from VASP's, its magnetic atoms nearest the interface have 4.2 µB on Mn, against 4.2 µB on Mn at the bare face; inside the slab they have 4.2 µB on Mn", "MnS's cells are counted as magnetic ones, and its slab's moments needn't cancel", "with spins started as in the bulk, the joined cell has 0.0 µB, and its parts 0.0"], "moments_of_the_structures_atoms_bohr_magnetons": [-0.0, 0.0, -0.0, -0.0, 0.0, -0.0, -0.0, -0.0, -0.0, -0.0, -0.0, 0.0, -0.0, 0.0, -0.0, 0.0, -0.0, 0.0, -0.0, 0.01, -0.0, -0.0, 0.0, -0.0, -0.0, 0.0, -0.0, -0.0, -0.0, -0.0, -0.0, -0.0, 0.0, -0.0, 0.0, -0.0, -0.0, 0.0, -0.0, -0.0, 0.02, -0.0, -0.0, 0.0, -0.0, -0.0, 0.0, -0.0, -0.0, -0.0, -0.0, -0.0, -0.0, 0.0, -0.0, 0.0, -0.0, 0.0, 0.0, -0.0, -0.0, 0.01, 0.0, -0.0, 0.0, -0.0, -0.0, 0.0, -0.0, -0.0, -0.0, -0.0, -0.0, -0.0, -0.0, -0.0, -0.0, -0.0, -0.0, -0.0, -0.0, -0.0, -0.01, 0.0, -0.0, 0.0, -0.0, -0.0, 0.0, -0.0, -0.0, -0.0, -0.0, -0.0, 0.0, -0.0, -0.0, -0.0, -0.0, -0.0, -0.01, -0.0, -0.0, -0.01, -0.0, 4.25, 0.03, -4.24, -0.03, 4.23, -0.01, -4.23, 0.01, 4.22, 0.0, -4.22, -0.0, 4.21, -0.0, -4.21, -0.0, 4.2, 0.0, -4.22, -0.0, 4.2, 0.01, -4.2, -0.01, 4.17, -0.02, -4.05, 0.02, 4.25, 0.03, -4.24, -0.03, 4.23, -0.01, -4.23, 0.01, 4.22, 0.0, -4.22, -0.0, 4.21, -0.0, -4.21, -0.0, 4.2, 0.0, -4.22, 0.0, 4.21, 0.01, -4.19, -0.02, 4.18, -0.02, -4.07, 0.02, 4.25, 0.03, -4.24, -0.03, 4.23, -0.01, -4.23, 0.01, 4.22, 0.0, -4.21, -0.0, 4.21, -0.0, -4.21, -0.0, 4.22, 0.0, -4.21, 0.01, 4.22, 0.01, -4.2, 0.02, 4.21, -0.01, -4.19, 0.03, 4.25, 0.03, -4.24, -0.03, 4.23, -0.01, -4.23, 0.01, 4.22, 0.0, -4.21, -0.0, 4.21, -0.0, -4.21, -0.0, 4.22, 0.0, -4.21, -0.0, 4.2, 0.01, -4.2, 0.02, 4.2, -0.02, -4.2, 0.02], "structure": {"cell_A": [[4.483, 8.966, 0.0], [-8.966, 4.483, 0.0], [0.0, 0.0, 53.76]], "symbols": "Ca P Ca Ca O P Ca Ca P Ca Ca O P Ca Ca P Ca Ca O P Ca Ca P Ca Ca O P Ca Ca P Ca Ca O P Ca Ca P Ca Ca O P Ca Ca P Ca Ca O P Ca Ca P Ca Ca O P Ca Ca P Ca Ca O P Ca Ca P Ca Ca O P Ca Ca P Ca Ca O P Ca Ca P Ca Ca O P Ca Ca P Ca Ca O P Ca Ca P Ca Ca O P Ca Ca P Ca Ca O P Ca Mn S Mn S Mn S Mn S Mn S Mn S Mn S Mn S Mn S Mn S Mn S Mn S Mn S Mn S Mn S Mn S Mn S Mn S Mn S Mn S Mn S Mn S Mn S Mn S Mn S Mn S Mn S Mn S Mn S Mn S Mn S Mn S Mn S Mn S Mn S Mn S Mn S Mn S Mn S Mn S Mn S Mn S Mn S Mn S Mn S Mn S Mn S Mn S Mn S Mn S Mn S Mn S Mn S Mn S Mn S Mn S", "substrate_atoms": 105, "positions_from_the_learned_potential_A": [[-4.48, 4.49, 7.41], [-2.25, 6.72, 7.86], [-2.24, 4.48, 9.92], [-4.49, 6.72, 9.92], [-4.48, 4.48, 9.88], [-2.24, 6.72, 11.98], [-0.0, 8.97, 12.54], [-2.24, 6.72, 14.84], [-4.48, 4.48, 15.4], [-4.48, 6.72, 17.44], [-2.24, 4.48, 17.44], [-2.24, 6.72, 17.44], [-4.48, 4.48, 19.49], [-2.24, 6.72, 20.05], [-4.48, 4.48, 22.35], [-2.24, 6.72, 22.91], [-2.26, 4.51, 25.05], [-4.49, 6.72, 25.09], [-4.5, 4.47, 24.98], [-2.13, 6.75, 26.97], [-0.02, 8.86, 27.42], [-4.48, 8.97, 7.41], [-2.25, 11.21, 7.86], [-2.24, 8.96, 9.92], [-4.49, 11.21, 9.92], [-4.48, 8.96, 9.88], [-2.24, 11.21, 11.98], [-4.48, 4.48, 12.54], [-2.24, 11.21, 14.84], [-4.48, 8.97, 15.4], [-4.48, 11.21, 17.44], [-2.24, 8.97, 17.44], [-2.24, 11.21, 17.44], [-4.48, 8.97, 19.49], [-2.24, 11.21, 20.05], [-4.48, 8.97, 22.35], [-2.24, 11.21, 22.91], [-2.23, 8.94, 24.9], [-4.46, 11.21, 24.97], [-4.47, 8.97, 25.03], [-2.23, 11.19, 26.92], [-4.75, 4.29, 27.59], [0.0, 0.01, 7.41], [-6.73, 6.72, 7.86], [-6.73, 4.48, 9.92], [-0.0, 2.24, 9.92], [4.48, 8.96, 9.88], [-6.72, 6.72, 11.98], [-4.48, 8.97, 12.54], [-6.72, 6.72, 14.84], [0.0, 0.0, 15.4], [0.0, 2.24, 17.44], [-6.72, 4.48, 17.44], [-6.72, 6.72, 17.44], [0.0, 0.0, 19.49], [-6.72, 6.72, 20.05], [-8.97, 4.48, 22.35], [-6.72, 6.72, 22.91], [-6.73, 4.5, 24.91], [0.01, 2.26, 24.93], [-0.01, 0.01, 24.9], [-6.82, 6.68, 26.97], [-4.16, 9.09, 27.61], [0.0, 4.49, 7.41], [2.24, 6.72, 7.86], [2.24, 4.48, 9.92], [-0.0, 6.72, 9.92], [-0.0, 4.48, 9.88], [2.24, 6.72, 11.98], [4.48, 8.97, 12.54], [2.24, 6.72, 14.84], [0.0, 4.48, 15.4], [0.0, 6.72, 17.44], [-6.72, 8.97, 17.44], [2.24, 6.72, 17.44], [0.0, 4.48, 19.49], [2.24, 6.72, 20.05], [0.0, 4.48, 22.35], [2.24, 6.72, 22.91], [-6.7, 8.94, 25.09], [0.01, 6.7, 24.92], [0.0, 4.48, 25.03], [2.33, 6.84, 27.04], [0.01, 0.13, 27.44], [0.0, 8.97, 7.41], [-2.25, 2.24, 7.86], [2.24, 8.96, 9.92], [-0.0, 11.21, 9.92], [-0.0, 8.96, 9.88], [-2.24, 2.24, 11.98], [-0.0, 4.48, 12.54], [-2.24, 2.24, 14.84], [0.0, 8.97, 15.4], [-4.48, 2.24, 17.44], [2.24, 8.97, 17.44], [-2.24, 2.24, 17.44], [0.0, 8.97, 19.49], [-2.24, 2.24, 20.05], [0.0, 8.97, 22.35], [-2.24, 2.24, 22.91], [2.24, 8.97, 24.93], [-0.02, 11.2, 24.93], [0.01, 8.95, 24.88], [-2.36, 2.18, 27.04], [-0.04, 4.51, 27.64], [-5.13, 8.49, 46.14], [-2.89, 7.37, 46.35], [-1.77, 9.61, 46.15], [-6.25, 6.25, 46.35], [-2.89, 7.37, 43.69], [-1.76, 9.61, 43.6], [-6.25, 6.25, 43.69], [-5.13, 8.49, 43.6], [-1.77, 9.61, 40.99], [-6.25, 6.25, 40.99], [-5.13, 8.49, 40.99], [-2.89, 7.37, 40.99], [-6.23, 6.25, 38.37], [-5.11, 8.5, 38.37], [-2.87, 7.38, 38.37], [-1.75, 9.62, 38.37], [-5.1, 8.5, 35.75], [-2.86, 7.38, 35.75], [-1.74, 9.62, 35.75], [-6.22, 6.26, 35.75], [-2.86, 7.42, 33.12], [-1.73, 9.66, 33.06], [-6.22, 6.22, 33.13], [-5.14, 8.51, 33.2], [0.55, 2.76, 30.61], [-6.15, 6.19, 30.53], [-5.21, 8.47, 30.79], [-2.94, 7.46, 30.47], [-4.01, 5.13, 46.14], [-1.77, 4.0, 46.35], [-0.65, 6.25, 46.15], [-5.13, 2.88, 46.35], [-1.77, 4.01, 43.69], [-0.64, 6.25, 43.6], [-5.13, 2.89, 43.69], [-4.01, 5.13, 43.6], [-0.65, 6.25, 40.99], [-5.13, 2.89, 40.99], [-4.01, 5.13, 40.99], [-1.77, 4.01, 40.99], [-5.11, 2.89, 38.37], [-3.99, 5.13, 38.37], [-1.75, 4.01, 38.37], [-0.63, 6.25, 38.37], [-3.98, 5.14, 35.75], [-1.74, 4.02, 35.75], [-0.62, 6.26, 35.75], [-5.1, 2.9, 35.75], [-1.72, 3.98, 33.11], [-0.62, 6.29, 33.07], [-5.04, 2.89, 33.13], [-3.94, 5.13, 33.2], [-7.31, 3.93, 30.58], [-5.01, 2.98, 30.23], [-3.89, 5.18, 30.78], [-1.66, 4.09, 30.26], [-2.89, 1.76, 46.14], [-0.64, 0.64, 46.35], [0.47, 2.89, 46.15], [0.47, 8.49, 46.35], [-0.64, 0.64, 43.69], [0.48, 2.89, 43.6], [0.48, 8.49, 43.69], [-2.89, 1.76, 43.6], [0.48, 2.89, 40.99], [0.48, 8.49, 40.99], [-2.89, 1.77, 40.99], [-0.65, 0.65, 40.99], [0.49, 8.5, 38.37], [-2.87, 1.77, 38.37], [-0.63, 0.65, 38.37], [0.49, 2.89, 38.37], [-2.86, 1.78, 35.75], [-0.62, 0.66, 35.75], [0.5, 2.9, 35.75], [0.5, 8.5, 35.75], [-0.67, 0.6, 33.12], [0.5, 2.86, 33.1], [0.56, 8.54, 33.1], [-2.84, 1.78, 33.06], [-1.75, 9.71, 30.54], [0.47, 8.58, 30.16], [-2.7, 1.89, 29.64], [-0.56, 0.54, 30.16], [2.71, 7.37, 46.14], [-4.01, 10.73, 46.35], [-7.37, 4.01, 46.15], [1.59, 5.12, 46.35], [-4.01, 10.73, 43.69], [-7.37, 4.01, 43.6], [1.6, 5.13, 43.69], [2.72, 7.37, 43.6], [-7.37, 4.01, 40.99], [1.6, 5.13, 40.99], [2.72, 7.37, 40.99], [-4.01, 10.73, 40.99], [1.61, 5.13, 38.37], [2.73, 7.38, 38.37], [-3.99, 10.74, 38.37], [-7.36, 4.01, 38.37], [2.75, 7.38, 35.75], [-3.98, 10.74, 35.75], [-7.34, 4.02, 35.75], [1.62, 5.14, 35.75], [-4.03, 10.75, 33.12], [-7.35, 3.97, 33.08], [1.59, 5.17, 33.11], [2.73, 7.36, 33.06], [-0.69, 6.37, 30.55], [1.53, 5.03, 30.26], [2.6, 7.21, 29.64], [-4.06, 10.65, 30.22]], "relaxed_positions_A": [[-4.48, 4.49, 7.41], [-2.25, 6.72, 7.86], [-2.24, 4.48, 9.92], [-4.49, 6.72, 9.92], [-4.48, 4.48, 9.88], [-2.24, 6.72, 11.98], [0.0, 8.97, 12.54], [-2.24, 6.72, 14.84], [-4.48, 4.48, 15.4], [-4.48, 6.72, 17.44], [-2.24, 4.48, 17.44], [-2.24, 6.72, 17.44], [-4.48, 4.48, 19.49], [-2.24, 6.72, 20.05], [-4.48, 4.48, 22.35], [-2.24, 6.72, 22.91], [-2.26, 4.51, 25.04], [-4.49, 6.72, 25.08], [-4.5, 4.47, 25.03], [-2.14, 6.74, 26.98], [-0.07, 8.88, 27.45], [-4.48, 8.97, 7.41], [-2.25, 11.21, 7.86], [-2.24, 8.96, 9.92], [-4.49, 11.21, 9.92], [-4.48, 8.96, 9.88], [-2.24, 11.21, 11.98], [-4.48, 4.48, 12.54], [-2.24, 11.21, 14.84], [-4.48, 8.97, 15.4], [-4.48, 11.21, 17.44], [-2.24, 8.97, 17.44], [-2.24, 11.21, 17.44], [-4.48, 8.97, 19.49], [-2.24, 11.21, 20.05], [-4.48, 8.97, 22.35], [-2.24, 11.21, 22.91], [-2.24, 8.94, 24.9], [-4.45, 11.21, 24.97], [-4.47, 8.97, 25.04], [-2.23, 11.18, 26.94], [-4.74, 4.34, 27.61], [0.0, 0.01, 7.41], [-6.73, 6.72, 7.86], [-6.73, 4.48, 9.92], [-0.0, 2.24, 9.92], [4.48, 8.96, 9.88], [-6.72, 6.72, 11.98], [-4.48, 8.97, 12.54], [-6.72, 6.72, 14.84], [0.0, 0.0, 15.4], [0.0, 2.24, 17.44], [-6.72, 4.48, 17.44], [-6.72, 6.72, 17.44], [0.0, 0.0, 19.49], [-6.72, 6.72, 20.05], [-8.97, 4.48, 22.35], [-6.72, 6.72, 22.91], [-6.73, 4.5, 24.91], [0.02, 2.26, 24.93], [-0.01, 0.01, 24.96], [-6.8, 6.7, 26.97], [-4.18, 9.06, 27.63], [0.0, 4.49, 7.41], [2.24, 6.72, 7.86], [2.24, 4.48, 9.92], [-0.0, 6.72, 9.92], [-0.0, 4.48, 9.88], [2.24, 6.72, 11.98], [4.48, 8.97, 12.54], [2.24, 6.72, 14.84], [0.0, 4.48, 15.4], [0.0, 6.72, 17.44], [-6.72, 8.97, 17.44], [2.24, 6.72, 17.44], [0.0, 4.48, 19.49], [2.24, 6.72, 20.05], [0.0, 4.48, 22.35], [2.24, 6.72, 22.91], [-6.7, 8.94, 25.07], [-0.0, 6.71, 24.93], [0.0, 4.48, 25.07], [2.32, 6.82, 27.06], [0.06, 0.11, 27.48], [0.0, 8.97, 7.41], [-2.25, 2.24, 7.86], [2.24, 8.96, 9.92], [-0.0, 11.21, 9.92], [-0.0, 8.96, 9.88], [-2.24, 2.24, 11.98], [0.0, 4.48, 12.54], [-2.24, 2.24, 14.84], [0.0, 8.97, 15.4], [-4.48, 2.24, 17.44], [2.24, 8.97, 17.44], [-2.24, 2.24, 17.44], [0.0, 8.97, 19.49], [-2.24, 2.24, 20.05], [0.0, 8.97, 22.35], [-2.24, 2.24, 22.91], [2.24, 8.97, 24.93], [-0.03, 11.2, 24.94], [0.01, 8.95, 24.93], [-2.34, 2.18, 27.05], [-0.02, 4.51, 27.63], [-5.14, 8.48, 46.07], [-2.9, 7.36, 46.27], [-1.78, 9.6, 46.07], [-6.26, 6.24, 46.27], [-2.9, 7.36, 43.62], [-1.78, 9.6, 43.52], [-6.26, 6.24, 43.62], [-5.14, 8.48, 43.52], [-1.78, 9.61, 40.91], [-6.26, 6.24, 40.91], [-5.14, 8.48, 40.91], [-2.9, 7.36, 40.91], [-6.25, 6.25, 38.29], [-5.13, 8.49, 38.29], [-2.89, 7.37, 38.29], [-1.77, 9.61, 38.29], [-5.11, 8.49, 35.68], [-2.87, 7.37, 35.68], [-1.75, 9.61, 35.68], [-6.23, 6.25, 35.68], [-2.9, 7.41, 33.01], [-1.75, 9.64, 33.02], [-6.27, 6.2, 33.06], [-5.17, 8.49, 33.17], [0.59, 2.75, 30.6], [-6.12, 6.2, 30.52], [-5.17, 8.48, 30.78], [-2.94, 7.47, 30.44], [-4.02, 5.12, 46.07], [-1.78, 4.0, 46.27], [-0.66, 6.24, 46.07], [-5.14, 2.88, 46.27], [-1.78, 4.0, 43.62], [-0.66, 6.24, 43.52], [-5.14, 2.88, 43.62], [-4.02, 5.12, 43.52], [-0.66, 6.24, 40.91], [-5.14, 2.88, 40.91], [-4.02, 5.12, 40.91], [-1.78, 4.0, 40.91], [-5.13, 2.89, 38.29], [-4.01, 5.13, 38.29], [-1.77, 4.01, 38.29], [-0.65, 6.25, 38.29], [-3.99, 5.13, 35.68], [-1.75, 4.01, 35.68], [-0.63, 6.25, 35.68], [-5.11, 2.89, 35.68], [-1.74, 3.99, 32.99], [-0.65, 6.3, 33.02], [-5.05, 2.86, 32.99], [-3.97, 5.13, 33.16], [-7.27, 3.95, 30.61], [-4.99, 2.99, 30.28], [-3.83, 5.19, 30.78], [-1.66, 4.08, 30.32], [-2.9, 1.76, 46.07], [-0.66, 0.64, 46.27], [0.46, 2.88, 46.07], [0.46, 8.48, 46.27], [-0.66, 0.64, 43.62], [0.46, 2.88, 43.52], [0.46, 8.48, 43.62], [-2.9, 1.76, 43.52], [0.46, 2.88, 40.91], [0.46, 8.48, 40.91], [-2.9, 1.76, 40.91], [-0.66, 0.64, 40.91], [0.48, 8.49, 38.29], [-2.89, 1.76, 38.29], [-0.65, 0.64, 38.29], [0.48, 2.89, 38.29], [-2.87, 1.77, 35.68], [-0.63, 0.65, 35.68], [0.49, 2.89, 35.68], [0.49, 8.49, 35.68], [-0.7, 0.59, 32.99], [0.48, 2.86, 33.07], [0.56, 8.54, 32.9], [-2.86, 1.78, 33.08], [-1.73, 9.75, 30.55], [0.49, 8.57, 30.2], [-2.57, 1.93, 29.48], [-0.55, 0.56, 30.23], [2.7, 7.36, 46.07], [-4.02, 10.72, 46.27], [-7.39, 4.0, 46.07], [1.58, 5.12, 46.27], [-4.02, 10.72, 43.62], [-7.38, 4.0, 43.52], [1.58, 5.12, 43.62], [2.7, 7.36, 43.52], [-7.38, 4.0, 40.91], [1.58, 5.12, 40.91], [2.7, 7.36, 40.91], [-4.02, 10.73, 40.91], [1.6, 5.13, 38.29], [2.72, 7.37, 38.29], [-4.01, 10.73, 38.29], [-7.37, 4.01, 38.29], [2.73, 7.37, 35.68], [-3.99, 10.74, 35.68], [-7.36, 4.01, 35.68], [1.61, 5.13, 35.68], [-4.07, 10.73, 32.97], [-7.36, 3.96, 33.06], [1.55, 5.18, 32.99], [2.7, 7.35, 33.07], [-0.66, 6.38, 30.54], [1.54, 5.03, 30.3], [2.55, 7.14, 29.48], [-4.07, 10.68, 30.29]], "largest_force_eV_per_A": 0.064}, "run_times": ["structure search with the learned potential PET-MAD and D3 (217 atoms): 194 s on 16 vCPUs (AMD EPYC).", "r²SCAN+rVV10 potentials and edges of a bulk crystal in our DFT code, 2 runs (4 to 7 atoms): 5 to 8 s each on 16 vCPUs (AMD EPYC).", "HSE06 band edges of a bulk crystal in our DFT code, 2 runs (4 to 7 atoms): 6 to 10 s each on 16 vCPUs (AMD EPYC, Intel Xeon).", "r²SCAN+rVV10 relaxation of a slab in our DFT code (217 atoms): 1,124 s on 60 vCPUs (Intel Xeon).", "r²SCAN+rVV10 single point of a slab in our DFT code (217 atoms): 244 s on 60 vCPUs (Intel Xeon).", "r²SCAN+rVV10 relaxation of a slab in our DFT code, 2 runs (105 to 112 atoms): 131 to 164 s each on 16 vCPUs (AMD EPYC, Intel Xeon).", "r²SCAN+rVV10 single point of a slab in our DFT code, 2 runs (105 to 112 atoms): 51 to 61 s each on 16 vCPUs (AMD EPYC, Intel Xeon)."]}